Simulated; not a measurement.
{"material": "P-6m2 TaN(10-10) on P6₃/mmc MoTe₂(0001)", "family": "metals on semiconductors and insulators", "design": {"substrate": "MoTe2", "film": "TaN P-6m2", "fit": 1}, "method": "One abrupt interface between two stoichiometric slabs in vacuum, at 0 K, with the film strained to the substrate. Indices are on the axes of each space group's standard setting. Each crystal was relaxed beforehand in r²SCAN+rVV10 in VASP. The learned potential PET-MAD ranked its faces and endings, and with D3 chose the arrangement, and but for magnetic metals and some other magnets set the film's thinning and inner displacements and each slab's far face, which DFT holds as they are. r²SCAN+rVV10 in our DFT code (PAW, 480 eV, dipole correction) relaxed up to 6 Å on each side of the interface, and the same atoms of each slab alone, for up to three pairs of endings. The values are those of the pair with the highest work of separation less the cost of its two cuts, which is the potential's less what the bare slabs gain in DFT. Band edges are those of the unstrained bulk crystals in HSE06, plus any spin–orbit shift from r²SCAN in VASP, lined up by the atoms' potentials in each slab's middle, and followed to the interface along any field there.", "check_against_measurements": {"summary": "The barriers were compared with published measurements on 249 pairs, whatever face was measured and with a pair's two barriers related by its measured gap, and were 0.45 eV off for electrons and 0.53 for holes (root mean square), with the largest misses on wide gaps. Their differences between two substrates under one metal beat predicting none, though for electrons only narrowly without the gaps of over 5 eV, but those between two metals on one substrate didn't: they were 0.44 eV off against 0.38, though 70% of those measured at 0.2 eV or more had the right sign. The works were compared with those of 62 pairs, mostly from liquid drops on ceramics or glass and then raised by 28% (the median by which the solid metals' calculated surface energies exceed their liquids' measured surface tensions), and were 0.76 J/m² too high on average, most of all on nitrides, SiC and diamond, and their differences were worse than predicting none (1.04 against 0.54 J/m²). The dipole is unchecked. Where two metals' barriers were calculated to differ by 0.65 eV or more, the measured difference was typically a third of that, so a ranking of metals is the calculation's, and may not hold in real contacts. The 25 electron barriers that were calculated at 0.6 eV or less, with 1.5 eV or more for holes, were 0.5 eV too low on average. About a fifth of the library was added after this comparison: most of its magnets, ordered alloys and semimetals, every crystal of over 24 atoms, and those with Pr, Nd or a noble gas. Eleven electron barriers with those metals, seven of them Cr's, were then 0.77 eV off, or 0.43 without Cr on BN, which was 2.2 eV too low. Three more were stopped unfinished.", "properties": {"electron barrier": {"bar": "missed, with an error in a change of substrate of 0.63 eV, against a bar of 0.40 and 1.31 for predicting no change", "least_change_taken_as_resolved": "0.65 eV"}, "hole barrier": {"bar": "missed, with an error in a change of substrate of 0.80 eV, against a bar of 0.40 and 1.71 for predicting no change", "least_change_taken_as_resolved": "0.8 eV"}}, "failed": {"a barrier's change between two metals on one substrate": "an error of 0.44 eV, against a bar of 0.40 and 0.38 for predicting no change", "work of separation": "an error in a change of 1.04 J/m², against a bar of 0.45 and 0.54 for predicting no change"}}, "known_limit": "Against measurements of liquid metals on crystals with a gap, this method's works of separation did worse than predicting no change. They are those of ideal, clean faces, and can be many times the measured ones, above all on diamond, SiC and nitrides.", "warnings": ["Nothing tests how far the two crystals would react in time, or whether this interface could be grown. Other faces, endings or oxygen contents can give very different values."], "substrate": {"formula": "MoTe2", "space_group": "P6_3/mmc", "lattice_lengths_A": [3.546, 3.546, 14.239], "face": "(0001)", "cells_in_the_ending": 1, "outer_planes_before_relaxing": "Te, Mo at 1.8 Å", "on_the_relaxed_bare_face": "each element's outermost atom lies at a depth of 0.0 Å for Te and 1.8 Å for Mo", "hse06_gap_eV": 1.21, "r2scan_rvv10_gap_without_spin_orbit_coupling_eV": 0.9, "spin_orbit_coupling_included": true, "bare_ionisation_energy_eV": 5.14, "bare_electron_affinity_eV": 3.93}, "film": {"formula": "TaN", "space_group": "P-6m2", "lattice_lengths_A": [2.931, 2.931, 2.881], "face": "(10-10)", "cells_in_the_ending": 1, "outer_planes_before_relaxing": "N, Ta at 0.8 Å, N at 2.5 Å", "on_the_relaxed_bare_face": "each element's outermost atom lies at a depth of 0.0 Å for N and 0.6 Å for Ta", "note": "The lattice lengths are the unstrained crystal's, and the bare levels the strained film's.", "bare_work_function_eV": 5.38}, "fit": "6 cells of TaN(10-10) on 5 of MoTe₂(0001), with [1-210] along [1-100], in 54.4 Å² and 120 atoms; the film is strained by +4.8% and +2.6% in the plane and −1.4% along its normal", "values": {"electron_barrier_eV": 0.94, "hole_barrier_eV": 0.26, "work_of_separation_J_per_m2": 0.51, "shortest_distance_across_A": 3.35, "interface_dipole_eV": 0.5}, "standard_errors": {}, "definitions": {"electron_barrier_eV": "The substrate's conduction edge less the Fermi level.", "hole_barrier_eV": "The Fermi level less the substrate's valence edge.", "work_of_separation_J_per_m2": "The energy to part the interface into two relaxed slabs, with the film still strained.", "shortest_distance_across_A": "The shortest distance between an atom of the substrate and one of the film.", "interface_dipole_eV": "How far joining raises the film's levels against the substrate's, from where a common vacuum level puts them."}, "search": ["the learned potential PET-MAD, with D3's dispersion, relaxed 32 placings, and has a work of separation of 0.62 J/m² for this one", "MoTe₂ ends, before relaxing and in one cell of its face, in Te, Mo at 1.8 Å", "TaN ends, before relaxing and in one cell of its face, in N, Ta at 0.8 Å, N at 2.5 Å"], "other_endings": [], "bonding": "shortest distance across 3.35 Å (N–Te, the film's atom first); contacts within 1.17 times their covalent radii and 0.7 Å of both atoms' shortest: Ta–Te 3.7 per nm² at 3.50–3.51 Å", "structure": {"cell_A": [[0.0, 6.142, 0.0], [-8.865, -3.071, 0.0], [0.0, 0.0, 51.84]], "symbols": "Te Mo Te Te Mo Te Te Mo Te Te Mo Te Te Mo Te Te Mo Te Te Mo Te Te Mo Te Te Mo Te Te Mo Te Te Mo Te Te Mo Te Te Mo Te Te Mo Te Te Mo Te Te Mo Te Te Mo Te Te Mo Te Te Mo Te Te Mo Te Ta N Ta N Ta N Ta N Ta N Ta N Ta N Ta N Ta N Ta N Ta N Ta N Ta N Ta N Ta N Ta N Ta N Ta N Ta N Ta N Ta N Ta N Ta N Ta N Ta N Ta N Ta N Ta N Ta N Ta N", "substrate_atoms": 60, "positions_from_the_learned_potential_A": [[-5.32, 1.02, 6.76], [-7.1, 2.05, 8.55], [-5.32, 1.02, 10.35], [-7.09, 2.05, 13.82], [-5.32, 1.02, 15.62], [-7.09, 2.05, 17.41], [-5.32, 1.02, 20.94], [-7.09, 2.05, 22.74], [-5.32, 1.02, 24.53], [-7.07, 2.05, 28.03], [-5.29, 1.03, 29.82], [-7.05, 2.06, 31.62], [-1.78, 1.02, 6.76], [-3.55, 2.05, 8.55], [-1.78, 1.02, 10.35], [-3.55, 2.05, 13.82], [-1.77, 1.02, 15.62], [-3.55, 2.05, 17.41], [-1.77, 1.02, 20.94], [-3.55, 2.05, 22.74], [-1.77, 1.02, 24.53], [-3.53, 2.05, 28.02], [-1.76, 1.03, 29.82], [-3.51, 2.05, 31.62], [-3.55, 4.09, 6.76], [-5.33, -1.02, 8.55], [-3.55, 4.09, 10.35], [-5.32, -1.02, 13.82], [-3.55, 4.09, 15.62], [-5.32, -1.02, 17.41], [-3.55, 4.09, 20.94], [-5.32, -1.02, 22.74], [-3.55, 4.09, 24.53], [-5.3, -1.02, 28.03], [-3.53, 4.09, 29.83], [-5.33, -1.01, 31.62], [-7.1, -2.05, 6.76], [-0.01, 2.05, 8.55], [-7.1, -2.05, 10.35], [0.0, 2.05, 13.82], [-7.09, -2.05, 15.62], [0.0, 2.05, 17.41], [-7.09, -2.05, 20.94], [0.0, 2.05, 22.74], [-7.09, -2.05, 24.53], [-8.85, -1.02, 28.02], [-7.08, -2.04, 29.82], [-8.86, -1.02, 31.62], [-0.0, 4.09, 6.76], [-1.78, 5.12, 8.55], [-0.01, 4.09, 10.35], [-1.77, 5.12, 13.82], [0.0, 4.09, 15.62], [-1.77, 5.12, 17.41], [0.0, 4.09, 20.94], [-1.77, 5.12, 22.74], [0.0, 4.09, 24.53], [-1.76, 5.11, 28.04], [-8.84, 1.02, 29.83], [-1.75, 5.13, 31.61], [-0.3, 2.0, 45.08], [-1.78, 0.47, 44.33], [-0.3, 0.47, 42.66], [-1.78, 5.07, 41.81], [-0.3, 2.0, 40.15], [-1.78, 0.46, 39.32], [-0.3, 0.46, 37.64], [-1.78, 5.07, 36.82], [-0.29, 5.07, 35.09], [-1.77, 0.47, 34.51], [-0.3, 5.07, 45.08], [-1.78, 3.54, 44.33], [-0.3, 3.54, 42.66], [-1.78, 2.0, 41.81], [-0.3, 5.07, 40.15], [-1.78, 3.54, 39.32], [-0.3, 3.53, 37.64], [-1.78, 2.0, 36.83], [-0.3, 2.0, 35.07], [-1.77, 3.53, 34.49], [-3.25, 2.0, 45.08], [-4.73, 0.47, 44.33], [-3.25, 0.47, 42.66], [-4.74, -1.07, 41.81], [-3.26, 2.0, 40.15], [-4.73, 0.46, 39.32], [-3.25, 0.46, 37.64], [-4.73, -1.08, 36.82], [-3.25, -1.08, 35.09], [-4.73, 0.46, 34.5], [-3.25, -1.07, 45.08], [-4.73, 3.54, 44.33], [-3.25, 3.54, 42.66], [-4.74, 2.0, 41.81], [-3.26, -1.07, 40.15], [-4.73, 3.54, 39.32], [-3.25, 3.53, 37.64], [-4.74, 2.0, 36.82], [-3.25, 1.99, 35.07], [-4.73, 3.53, 34.49], [-6.21, 2.0, 45.08], [-7.69, 0.47, 44.33], [-6.21, 0.47, 42.66], [-7.69, -1.07, 41.81], [-6.21, 2.0, 40.15], [-7.69, 0.46, 39.32], [-6.21, 0.46, 37.64], [-7.68, -1.07, 36.82], [-6.21, -1.08, 35.07], [-7.68, 0.46, 34.49], [-6.21, -1.07, 45.08], [-7.69, -2.6, 44.33], [-6.21, 3.54, 42.66], [-7.69, 2.0, 41.81], [-6.21, -1.07, 40.15], [-7.69, -2.61, 39.32], [-6.21, 3.53, 37.64], [-7.69, 2.0, 36.82], [-6.2, 1.99, 35.07], [-7.69, -2.61, 34.5]], "relaxed_positions_A": [[-5.32, 1.02, 6.76], [-7.1, 2.05, 8.55], [-5.32, 1.02, 10.35], [-7.09, 2.05, 13.82], [-5.32, 1.02, 15.62], [-7.09, 2.05, 17.41], [-5.32, 1.02, 20.94], [-7.09, 2.05, 22.74], [-5.32, 1.02, 24.53], [-7.08, 2.03, 28.0], [-5.29, 1.01, 29.79], [-7.05, 2.03, 31.58], [-1.78, 1.02, 6.76], [-3.55, 2.05, 8.55], [-1.78, 1.02, 10.35], [-3.55, 2.05, 13.82], [-1.77, 1.02, 15.62], [-3.55, 2.05, 17.41], [-1.77, 1.02, 20.94], [-3.55, 2.05, 22.74], [-1.77, 1.02, 24.53], [-3.53, 2.04, 27.99], [-1.76, 1.02, 29.79], [-3.52, 2.03, 31.6], [-3.55, 4.09, 6.76], [-5.33, -1.02, 8.55], [-3.55, 4.09, 10.35], [-5.32, -1.02, 13.82], [-3.55, 4.09, 15.62], [-5.32, -1.02, 17.41], [-3.55, 4.09, 20.94], [-5.32, -1.02, 22.74], [-3.55, 4.09, 24.53], [-5.31, -1.04, 28.0], [-3.55, 4.07, 29.8], [-5.34, -1.04, 31.58], [-7.1, -2.05, 6.76], [-0.01, 2.05, 8.55], [-7.1, -2.05, 10.35], [0.0, 2.05, 13.82], [-7.09, -2.05, 15.62], [0.0, 2.05, 17.41], [-7.09, -2.05, 20.94], [0.0, 2.05, 22.74], [-7.09, -2.05, 24.53], [-8.86, -1.03, 27.99], [-7.1, -2.06, 29.79], [-8.87, -1.05, 31.6], [-0.0, 4.09, 6.76], [-1.78, 5.12, 8.55], [-0.01, 4.09, 10.35], [-1.77, 5.12, 13.82], [0.0, 4.09, 15.62], [-1.77, 5.12, 17.41], [0.0, 4.09, 20.94], [-1.77, 5.12, 22.74], [0.0, 4.09, 24.53], [-1.76, 5.1, 28.01], [-8.84, 1.0, 29.8], [-1.76, 5.11, 31.56], [-0.3, 2.01, 45.09], [-1.77, 0.48, 44.34], [-0.29, 0.48, 42.67], [-1.78, 5.08, 41.82], [-0.3, 2.01, 40.16], [-1.78, 0.47, 39.33], [-0.3, 0.48, 37.67], [-1.78, 5.08, 36.85], [-0.3, 5.08, 35.12], [-1.78, 0.48, 34.56], [-0.3, 5.08, 45.09], [-1.77, 3.55, 44.34], [-0.29, 3.55, 42.67], [-1.78, 2.01, 41.82], [-0.3, 5.08, 40.16], [-1.78, 3.54, 39.33], [-0.3, 3.54, 37.67], [-1.78, 2.01, 36.84], [-0.3, 2.01, 35.09], [-1.78, 3.55, 34.56], [-3.25, 2.01, 45.09], [-4.73, 0.48, 44.34], [-3.25, 0.48, 42.67], [-4.74, -1.06, 41.82], [-3.25, 2.01, 40.16], [-4.73, 0.47, 39.33], [-3.25, 0.48, 37.67], [-4.73, -1.06, 36.85], [-3.25, -1.07, 35.12], [-4.73, 0.47, 34.56], [-3.25, -1.06, 45.09], [-4.73, 3.55, 44.34], [-3.25, 3.55, 42.67], [-4.74, 2.01, 41.82], [-3.25, -1.06, 40.16], [-4.73, 3.54, 39.33], [-3.25, 3.54, 37.67], [-4.73, 2.01, 36.84], [-3.25, 2.01, 35.09], [-4.73, 3.55, 34.56], [-6.21, 2.01, 45.09], [-7.68, 0.48, 44.34], [-6.2, 0.48, 42.67], [-7.69, -1.06, 41.82], [-6.21, 2.01, 40.16], [-7.69, 0.47, 39.33], [-6.21, 0.47, 37.67], [-7.68, -1.06, 36.84], [-6.21, -1.06, 35.1], [-7.69, 0.47, 34.56], [-6.21, -1.06, 45.09], [-7.68, -2.59, 44.34], [-6.2, 3.55, 42.67], [-7.69, 2.01, 41.82], [-6.21, -1.06, 40.16], [-7.69, -2.6, 39.33], [-6.21, 3.54, 37.67], [-7.69, 2.01, 36.85], [-6.2, 2.01, 35.1], [-7.69, -2.6, 34.56]], "largest_force_eV_per_A": 0.02}, "run_times": ["structure search with the learned potential PET-MAD and D3 (120 atoms): 151 s on 16 vCPUs (Intel Xeon).", "r²SCAN+rVV10 potentials and edges of a bulk crystal in our DFT code (6 atoms): 4 s on 16 vCPUs (AMD EPYC).", "HSE06 band edges of a bulk crystal in our DFT code (6 atoms): 31 s on 16 vCPUs (Intel Xeon).", "r²SCAN+rVV10 relaxation of a slab in our DFT code, 3 runs (60 to 120 atoms): 101 to 594 s each on 16 vCPUs (Intel Xeon).", "r²SCAN+rVV10 single point of a slab in our DFT code, 3 runs (60 to 120 atoms): 70 to 501 s each on 16 vCPUs (Intel Xeon)."]}